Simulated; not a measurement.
{"formula": "Fr2NaGdBr6", "space_group": "Fm-3m", "property": "magnetic ordering temperature, exchange couplings and magnons", "method": {"name": "r²SCAN+rVV10 fit to collinear orders' energies, with a classical Monte Carlo", "program": "The DFT code and UppASD 6.0.2", "known_error": "Our tests had too few crystals with such spins to give its error."}, "notes": ["These values belong to the calculated collinear order, which may well not be the real one, and another order would have others.", "The couplings are from the energies of collinear orders, with the relaxed crystal held. 8 runs were made, in cells of up to 40 atoms. The k-meshes have 9 to 18 points.", "The values leave out spin–orbit coupling.", "The remaining notes are on the crystal's structure and ground state.", "Nearly all the compounds of Fr from which the hull is built are copies of like elements' compounds, so a missing competing phase is likelier than usual.", "The gap of a halide in r²SCAN+rVV10 is typically 25 to 35% too narrow, by our tests.", "With spin–orbit coupling a gap in r²SCAN+rVV10 is usually too narrow, so it needn't be nearer the real one than the gap without.", "r²SCAN+rVV10 can choose the wrong magnetic order, or give one to a crystal that really has none."], "caution": "The crystal's structure or ground state is in some doubt; see the notes after the results.", "structure": {"cell": {"a": 11.306}, "sites": [["Fr", "8c", 0.25, 0.25, 0.25], ["Na", "4a", 0, 0, 0], ["Gd", "4b", 0.5, 0.5, 0.5], ["Br", "24e", 0.2525, 0, 0]], "relaxed_in": "r²SCAN+rVV10", "starting_structure": "a guess, made by putting other elements into another crystal's structure, with its cell estimated from like compounds, by learned potentials and a fit to DFT's volumes"}, "values": {"curie_temperature_K": null}, "ground_state": {"method": "r²SCAN+rVV10", "program": "dft", "energy_above_hull_meV_per_atom": 0, "magnetic_order": "ferromagnetic", "kind_of_order_is_decided_in_this_method": false}, "notes_on_the_results": {"notes": ["They are fitted to E = −Σ J e·e over pairs of unit vectors, so a positive J favours parallel spins. There is 1 coupling, out to 8.0 Å, which takes in those of longer bonds. The fit misses the energies by 0.00 meV per spin, where those energies span 0.07 meV per spin. The spins are Gd 7.0 μB, by the orders' net moments. One of the orders lies 0.07 meV per spin below the calculated order.", "No coupling reaches 0.01 meV, so its spins are as good as free, and there are no values.", "The remaining notes are on the crystal's structure and ground state.", "The magnetic order is undecided, since the lowest states are too close to rank with confidence. The spins lie 8.0 Å or more apart and hardly couple, so they would be paramagnetic at all but the lowest temperatures."]}, "run_times": {"this_property": ["r²SCAN+rVV10 single point, 4 runs (20 atoms, spin-polarised): from 2.4 min (18 k-points) to 5.9 min (16 k-points) on 4 vCPUs (Intel Xeon), summing to 17 min.", "r²SCAN+rVV10 single point, 4 runs (40 atoms, 9 k-points, spin-polarised): 87 s to 4.7 min each on 16 vCPUs (Intel Xeon), summing to 11 min.", "Together these used 4.0 vCPU-hours."]}}